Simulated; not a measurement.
{"material": "P6/mmm LaCu₂(0001) on P-3m1 Ag₂BaS₂(0001)", "family": "metals on semiconductors and insulators", "design": {"substrate": "Ag2BaS2", "film": "LaCu2", "fit": 1}, "method": "One abrupt interface between two stoichiometric slabs in vacuum, at 0 K, with the film strained to the substrate. Each crystal was relaxed beforehand in r²SCAN+rVV10 in VASP. The learned potential PET-MAD ranked its faces and endings, and with D3 chose the arrangement, and but for a ferromagnet set the film's thinning and inner displacements and each slab's far face, which DFT holds as they are. r²SCAN+rVV10 in our DFT code (PAW, 480 eV, dipole correction) relaxed up to 6 Å on each side of the interface, and the same atoms of each slab alone, for up to three pairs of endings. The values are those of the pair with the highest work of separation less what its two cuts cost in the potential. Band edges are those of the unstrained bulk crystals in HSE06, plus any spin–orbit shift from r²SCAN in VASP, lined up by the atoms' potentials in each slab's middle, and followed to the interface along any field there.", "check_against_measurements": {"summary": "The barriers were compared with published measurements on 249 pairs, whatever face was measured and with a pair's two barriers related by its measured gap, and were 0.45 eV off for electrons and 0.53 for holes (root mean square), with the largest misses on wide gaps. Their differences between two substrates under one metal beat predicting none, though for electrons only narrowly without the gaps of over 5 eV, but those between two metals on one substrate didn't: they were 0.44 eV off against 0.38, though 70% of those measured at 0.2 eV or more had the right sign. The works were compared with those of 62 pairs, mostly from liquid drops on ceramics or glass and then raised by 28% (the median by which the solid metals' calculated surface energies exceed their liquids' measured surface tensions), and were 0.76 J/m² too high on average, most of all on nitrides, SiC and diamond, and their differences were worse than predicting none (1.04 against 0.54 J/m²). The dipole is unchecked. Where two metals' barriers were calculated to differ by 0.65 eV or more, the measured difference was typically a third of that, so a ranking of metals is the calculation's, and may not hold in real contacts. The 25 electron barriers that were calculated at 0.6 eV or less, with 1.5 eV or more for holes, were 0.5 eV too low on average. About a fifth of the library was added after this comparison: most of its magnets, ordered alloys and semimetals, every crystal of over 24 atoms, and those with Pr, Nd or a noble gas. Eleven electron barriers with those metals, seven of them Cr's, were then 0.77 eV off, or 0.43 without Cr on BN, which was 2.2 eV too low. Three more were stopped unfinished.", "properties": {"electron barrier": {"bar": "missed, with an error in a change of substrate of 0.63 eV, against a bar of 0.40 and 1.31 for predicting no change", "least_change_taken_as_resolved": "0.65 eV"}, "hole barrier": {"bar": "missed, with an error in a change of substrate of 0.80 eV, against a bar of 0.40 and 1.71 for predicting no change", "least_change_taken_as_resolved": "0.8 eV"}}, "failed": {"a barrier's change between two metals on one substrate": "an error of 0.44 eV, against a bar of 0.40 and 0.38 for predicting no change", "work of separation": "an error in a change of 1.04 J/m², against a bar of 0.45 and 0.54 for predicting no change"}}, "known_limit": "Against measurements of liquid metals on crystals with a gap, this method's works of separation did worse than predicting no change. They are those of ideal, clean faces, and can be many times the measured ones, above all on diamond, SiC and nitrides. Where a line on other endings gives only their values, their warnings weren't printed. Such an ending may have a field, charge in its bands, next to no gap or rearranged atoms, as about half of those in a test of junctions did.", "warnings": ["Nothing tests whether the two crystals would react, or whether this interface could be grown. Other faces, endings or oxygen contents can give very different values."], "substrate": {"formula": "Ag2BaS2", "space_group": "P-3m1", "lattice_lengths_A": [4.353, 4.353, 7.203], "face": "(0001)", "cells_in_the_ending": 1, "outer_planes_before_relaxing": "Ag, S at 0.9 Å, Ba at 2.7 Å", "hse06_gap_eV": 1.99, "spin_orbit_coupling_included": true, "bare_ionisation_energy_eV": 5.6, "bare_electron_affinity_eV": 3.61}, "film": {"formula": "LaCu2", "space_group": "P6/mmm", "lattice_lengths_A": [4.283, 4.283, 3.848], "face": "(0001)", "cells_in_the_ending": 1, "outer_planes_before_relaxing": "Cu₂, La at 1.9 Å", "bare_work_function_eV": 4.33}, "fit": "1 cell of LaCu₂(0001) on 1 of Ag₂BaS₂(0001), with [2-1-10] along [11-20], in 16.4 Å² and 29 atoms; the film is strained by +1.6% and +1.6% in the plane and −2.4% along its normal", "values": {"electron_barrier_eV": 0.5, "hole_barrier_eV": 1.48, "work_of_separation_J_per_m2": 1.81, "shortest_distance_across_A": 2.36, "interface_dipole_eV": 0.21}, "standard_errors": {"work_of_separation_J_per_m2": 0.02, "electron_barrier_eV": 0.25, "hole_barrier_eV": 0.25, "interface_dipole_eV": 0.54, "shortest_distance_across_A": 0.29}, "definitions": {"electron_barrier_eV": "The substrate's conduction edge less the Fermi level.", "hole_barrier_eV": "The Fermi level less the substrate's valence edge.", "work_of_separation_J_per_m2": "The energy to part the interface into two relaxed slabs, with the film still strained.", "shortest_distance_across_A": "The shortest distance between an atom of the substrate and one of the film.", "interface_dipole_eV": "How far joining raises the film's levels against the substrate's, from where a common vacuum level puts them.", "standard_errors": "Rough allowances for tied endings, a field in a slab or charge in r²SCAN's bands. They aren't statistical, and leave out the method's own error."}, "search": ["the learned potential PET-MAD, with D3's dispersion, relaxed 32 placings of 2 pairs of endings, and has a work of separation of 1.98 J/m² for this one", "Ag₂BaS₂ ends, before relaxing and in one cell of its face, in Ag, S at 0.9 Å, Ba at 2.7 Å", "LaCu₂ ends, before relaxing and in one cell of its face, in Cu₂, La at 1.9 Å"], "other_endings": ["in the same DFT with LaCu₂ ending in La, Cu₂ at 1.9 Å, which ranks 0.03 J/m² behind: electron barrier 0.00 eV, hole barrier 1.99 eV, dipole −0.88 eV and work of separation 1.77 J/m²", "another pair of endings ties with the first, in this ranking or in the potential's alone, so its values could have come first"], "bonding": "shortest distance across 2.36 Å (Cu–S, the film's atom first); contacts within 1.17 times their covalent radii and 0.7 Å of both atoms' shortest: Cu–S 6.1 per nm² at 2.36 Å, Cu–Ag 36.6 per nm² at 2.74–2.85 Å, La–Ag 6.1 per nm² at 3.25 Å", "structure": {"cell_A": [[4.353, 0.0, 0.0], [-2.176, 3.769, 0.0], [0.0, 0.0, 51.2]], "symbols": "Ag S Ba S Ag Ag S Ba S Ag Ag S Ba S Ag Ag S Ba S Ag La Cu Cu La Cu Cu La Cu Cu", "substrate_atoms": 20, "positions_from_the_learned_potential_A": [[2.18, 1.26, 6.82], [0.0, 2.51, 7.29], [0.0, 0.0, 9.22], [2.18, 1.26, 11.06], [0.0, 2.51, 11.95], [2.18, 1.26, 13.73], [0.0, 2.51, 14.59], [0.0, 0.0, 16.44], [2.18, 1.26, 18.28], [0.0, 2.51, 19.15], [2.18, 1.26, 20.93], [0.0, 2.51, 21.8], [0.0, 0.0, 23.64], [2.18, 1.26, 25.48], [0.0, 2.51, 26.35], [2.18, 1.26, 28.13], [0.0, 2.51, 29.01], [-2.18, 3.77, 30.86], [2.18, 1.26, 32.69], [-0.06, 2.52, 34.01], [-0.08, 2.53, 44.38], [2.1, 1.27, 42.79], [4.28, 0.02, 42.79], [-0.09, 2.53, 40.88], [2.09, 1.27, 39.06], [4.27, 0.01, 39.05], [-0.09, 2.52, 37.19], [2.1, 1.26, 35.06], [4.28, 0.0, 35.26]], "relaxed_positions_A": [[2.18, 1.26, 6.82], [0.0, 2.51, 7.29], [0.0, 0.0, 9.22], [2.18, 1.26, 11.06], [0.0, 2.51, 11.95], [2.18, 1.26, 13.73], [0.0, 2.51, 14.59], [0.0, 0.0, 16.44], [2.18, 1.26, 18.28], [0.0, 2.51, 19.15], [2.18, 1.26, 20.93], [0.0, 2.51, 21.8], [0.0, 0.0, 23.64], [2.18, 1.26, 25.48], [0.0, 2.51, 26.35], [2.18, 1.26, 28.13], [-0.01, 2.52, 29.0], [-2.19, 3.78, 30.85], [2.15, 1.27, 32.67], [-0.03, 2.51, 33.92], [-0.08, 2.52, 44.45], [2.1, 1.27, 42.86], [4.28, 0.01, 42.86], [-0.09, 2.52, 40.96], [2.1, 1.26, 39.11], [4.29, -0.01, 39.11], [-0.04, 2.5, 37.17], [2.14, 1.25, 35.03], [4.31, -0.01, 35.25]], "largest_force_eV_per_A": 0.029}, "run_times": ["structure search with the learned potential PET-MAD and D3 (29 atoms): 115 s on 16 vCPUs (AMD EPYC).", "r²SCAN+rVV10 potentials and edges of a bulk crystal in our DFT code (5 atoms): 6 s on 16 vCPUs (AMD EPYC).", "HSE06 band edges of a bulk crystal in our DFT code (5 atoms): 7 s on 16 vCPUs (AMD EPYC).", "r²SCAN+rVV10 relaxation of a slab in our DFT code, 3 runs (9 to 29 atoms): 24 to 262 s each on 16 vCPUs (AMD EPYC, Intel Xeon).", "r²SCAN+rVV10 single point of a slab in our DFT code, 3 runs (9 to 29 atoms): 27 to 263 s each on 16 vCPUs (AMD EPYC).", "r²SCAN+rVV10 relaxation of a slab in our DFT code, 2 runs (20 to 29 atoms): 17 to 34 s each on 16 vCPUs (AMD EPYC, Intel Xeon).", "r²SCAN+rVV10 single point of a slab in our DFT code, 2 runs (20 to 29 atoms): 28 to 86 s each on 16 vCPUs (AMD EPYC)."]}